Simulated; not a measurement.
{"series": "added HX (1.7 per nm²), on a rearranged form of amorphous Si₃N₄ with NH₂ and NH", "what_changes": "the halogen X", "about": "These values are gathered from the members' own records, and the series may have further members that aren't given here. A pair of members is compared in the methods that have both. The methods disagree on it if two put it in opposite orders, each by more than any stated margin, and it's otherwise too close to tell if one is within that margin. Signs are counted likewise. A percentage is null where the mean size is within the margin. Agreement between methods doesn't show that they're right.", "quantities": [{"quantity": "the mean energy of HX(g) → HX(surface, split or whole), in eV", "methods_and_checks": ["r²SCAN+rVV10, on the lowest structures that a search on learned potentials and DFT's relaxations found. A mean or a change counts from the starting surface. RPBE, rev-vdW-DF2 and HSE06 are single points on the r²SCAN+rVV10 structures and lattice, and of those only rev-vdW-DF2 has dispersion. The cell keeps the untreated lattice, so a modified layer can be strained. Energies have no zero-point, thermal or spin–orbit terms, and none is a barrier. These values haven't been checked against measurements. The starting surface is a rearranged form, which a search with nothing added found below the surface as it was first made."], "members": [{"member": "F", "note": "Back bonds broken in the cell: 4 (3 of them to the starting surface's bridging OH, NHₓ or F). Added atoms that lie beneath a neighbour, other than H on N, O or a halogen: 0. Atoms other than H, N, O, S and halogens that lie over 1.2 Å from the starting places that they best match: 1 Si (up to 1.4 Å). Still whole: 0 of the 2 HF. New bonds among the surface's own atoms: 2 Si–N. New bonds to the starting surface's terminal groups aren't counted, though those can take part.", "r²SCAN+rVV10": -2.36, "RPBE": -1.66, "rev-vdW-DF2": -2.08, "HSE06": -2.12}, {"member": "Cl", "note": "Back bonds broken in the cell: 4 (3 of them to the starting surface's bridging OH, NHₓ or F). Added atoms that lie beneath a neighbour, other than H on N, O or a halogen: 0. Atoms other than H, N, O, S and halogens that lie over 1.2 Å from the starting places that they best match: 1 Si (up to 1.5 Å). Still whole: 0 of the 2 HCl. New bonds among the surface's own atoms: 2 Si–N. New bonds to the starting surface's terminal groups aren't counted, though those can take part.", "r²SCAN+rVV10": -1.76, "RPBE": -1.04, "rev-vdW-DF2": -1.56, "HSE06": -1.51}], "agreement": {"margin": 0.03, "all methods": {"on_each_member's_sign": {"agree": 2, "disagree": 0}, "on_each_pair's_order": {"agree": 1, "disagree": 0}}, "RPBE against r²SCAN+rVV10": {"on_each_member's_sign": {"agree": 2, "disagree": 0}, "on_each_pair's_order": {"agree": 1, "disagree": 0}, "mean_difference": 0.71, "mean_absolute_difference_as_percent_of_the_mean_size": 34.5, "mean_absolute_difference_in_changes_between_members_as_percent_of_their_mean_size": 3.3}, "rev-vdW-DF2 against r²SCAN+rVV10": {"on_each_member's_sign": {"agree": 2, "disagree": 0}, "on_each_pair's_order": {"agree": 1, "disagree": 0}, "mean_difference": 0.24, "mean_absolute_difference_as_percent_of_the_mean_size": 11.7, "mean_absolute_difference_in_changes_between_members_as_percent_of_their_mean_size": 13.3}, "HSE06 against r²SCAN+rVV10": {"on_each_member's_sign": {"agree": 2, "disagree": 0}, "on_each_pair's_order": {"agree": 1, "disagree": 0}, "mean_difference": 0.245, "mean_absolute_difference_as_percent_of_the_mean_size": 11.9, "mean_absolute_difference_in_changes_between_members_as_percent_of_their_mean_size": 1.7}}}, {"quantity": "the rise of the vacuum level over the slab's inside, in eV", "methods_and_checks": ["r²SCAN+rVV10, on the lowest structures that a search on learned potentials and DFT's relaxations found. A mean or a change counts from the starting surface. RPBE, rev-vdW-DF2 and HSE06 are single points on the r²SCAN+rVV10 structures and lattice, and of those only rev-vdW-DF2 has dispersion. The cell keeps the untreated lattice, so a modified layer can be strained. Energies have no zero-point, thermal or spin–orbit terms, and none is a barrier. These values haven't been checked against measurements. The starting surface is a rearranged form, which a search with nothing added found below the surface as it was first made. A rebuilt layer's shift of levels depends on the structure that its search ended in, which all the methods share. In 76 such layers a second search moved it by a mean 22% (0.24 eV) in r²SCAN+rVV10, and by up to 2 eV, with a change of sign. It moved 78 plain overlayers' shifts by a mean 4%, and seven of those by 0.05 to 0.5 eV."], "members": [{"member": "F", "r²SCAN+rVV10": 0.29, "RPBE": 0.28, "rev-vdW-DF2": 0.27, "HSE06": 0.32}, {"member": "Cl", "r²SCAN+rVV10": 0.52, "RPBE": 0.5, "rev-vdW-DF2": 0.49, "HSE06": 0.53}], "agreement": {"margin": 0.03, "all methods": {"on_each_member's_sign": {"agree": 2, "disagree": 0}, "on_each_pair's_order": {"agree": 1, "disagree": 0}}, "RPBE against r²SCAN+rVV10": {"on_each_member's_sign": {"agree": 2, "disagree": 0}, "on_each_pair's_order": {"agree": 1, "disagree": 0}, "mean_difference": -0.015, "mean_absolute_difference_as_percent_of_the_mean_size": 3.7, "mean_absolute_difference_in_changes_between_members_as_percent_of_their_mean_size": 4.3}, "rev-vdW-DF2 against r²SCAN+rVV10": {"on_each_member's_sign": {"agree": 2, "disagree": 0}, "on_each_pair's_order": {"agree": 1, "disagree": 0}, "mean_difference": -0.025, "mean_absolute_difference_as_percent_of_the_mean_size": 6.2, "mean_absolute_difference_in_changes_between_members_as_percent_of_their_mean_size": 4.3}, "HSE06 against r²SCAN+rVV10": {"on_each_member's_sign": {"agree": 2, "disagree": 0}, "on_each_pair's_order": {"agree": 1, "disagree": 0}, "mean_difference": 0.02, "mean_absolute_difference_as_percent_of_the_mean_size": 4.9, "mean_absolute_difference_in_changes_between_members_as_percent_of_their_mean_size": 8.7}}}, {"quantity": "the energy to take off NH₃(g), in eV", "methods_and_checks": ["r²SCAN+rVV10. Each value is one local removal from the lowest structure that a search found, with ligands from within 5 Å. What stays behind was only relaxed, so a value is an upper bound, and can jump by several eV between members with the atom that was within reach and how well its hole heals. All the methods share those structures, so their agreement doesn't make such a jump a trend in etching. None has been checked against a measurement. RPBE, rev-vdW-DF2 and HSE06 are single points on the r²SCAN+rVV10 structures and lattice, and of those only rev-vdW-DF2 has dispersion. The cell keeps the untreated lattice, so a modified layer can be strained. Energies have no zero-point, thermal or spin–orbit terms, and none is a barrier."], "members": [{"member": "F", "note": "Bonds cut: 1 Si–N and 1 N–H. It had 2 of its 3 ligands, and took 1 from other atoms.", "r²SCAN+rVV10": 1.84, "RPBE": 1.15, "rev-vdW-DF2": 1.6, "HSE06": 1.7}, {"member": "Cl", "note": "Bonds cut: 1 Si–N and 1 N–H. It had 2 of its 3 ligands, and took 1 from other atoms.", "r²SCAN+rVV10": 1.79, "RPBE": 1.05, "rev-vdW-DF2": 1.64, "HSE06": 1.51}], "agreement": {"margin": 0.03, "all methods": {"on_each_member's_sign": {"agree": 2, "disagree": 0}, "on_each_pair's_order": {"agree": 0, "disagree": 1}}, "RPBE against r²SCAN+rVV10": {"on_each_member's_sign": {"agree": 2, "disagree": 0}, "on_each_pair's_order": {"agree": 1, "disagree": 0}, "mean_difference": -0.715, "mean_absolute_difference_as_percent_of_the_mean_size": 39.4, "mean_absolute_difference_in_changes_between_members_as_percent_of_their_mean_size": 100.0}, "rev-vdW-DF2 against r²SCAN+rVV10": {"on_each_member's_sign": {"agree": 2, "disagree": 0}, "on_each_pair's_order": {"agree": 0, "disagree": 1}, "mean_difference": -0.195, "mean_absolute_difference_as_percent_of_the_mean_size": 10.7, "mean_absolute_difference_in_changes_between_members_as_percent_of_their_mean_size": 180.0}, "HSE06 against r²SCAN+rVV10": {"on_each_member's_sign": {"agree": 2, "disagree": 0}, "on_each_pair's_order": {"agree": 1, "disagree": 0}, "mean_difference": -0.21, "mean_absolute_difference_as_percent_of_the_mean_size": 11.6, "mean_absolute_difference_in_changes_between_members_as_percent_of_their_mean_size": 280.0}}}]}